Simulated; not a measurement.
{"formula": "CsCmTe2", "space_group": "P6_3/mmc", "property": "magnetic ground state among collinear orders", "method": {"name": "r²SCAN+rVV10", "program": "dft", "known_error": "On compounds of Ce, Yb and the actinides in our tests, it told rightly whether a magnet has a net moment or is an antiferromagnet in 29 of 41, and gave moments to 30 of 43 that have no magnetic order."}, "notes": ["The moments are spins alone, and a site's is that within a sphere whose radius is about 0.4 of its atom's shortest bond.", "The values with spin–orbit coupling rest on a further run, with no atom moved and the spins started along c. All the others leave it out.", "Nearly all the compounds of Cm from which the hull is built are copies of like elements' compounds, so a missing competing phase is likelier than usual.", "The gap in r²SCAN+rVV10 is typically 20 to 30% too narrow, by our tests.", "With spin–orbit coupling a gap in r²SCAN+rVV10 is usually too narrow, so it needn't be nearer the real one than the gap without.", "The nearest spins form triangles, whose three spins can't all be opposed. So a non-collinear order, which this search leaves out, may be lower."], "caution": "Some of these results are doubtful; see the notes after them.", "values": {"magnetic_order": "antiferromagnetic", "kind_of_order_is_decided_in_this_method": true, "net_moment_μB_per_formula_unit": 0.0, "site_moments_μB": {"Cm": [6.85, -6.85]}, "with_spin_orbit": {"sizes_of_spin_moments_μB": {"Cm": 6.69}}, "without_it_on_the_same_k_points": {"sizes_of_spin_moments_μB": {"Cm": 6.85}}, "list_of_orders": [{"order": "the ground state's order (spins opposed in 2/3 of the Cm–Cm pairs at 4.58 Å and all at 8.85 Å)", "energy_meV_per_magnetic_atom": -4.6}, {"order": "spins opposed in 2/3 of the Cm–Cm pairs at 4.58 Å and half at 8.85 Å", "energy_meV_per_magnetic_atom": -4.6}, {"order": "spins opposed in 2/3 of the Cm–Cm pairs at 4.58 Å and none at 8.85 Å", "energy_meV_per_magnetic_atom": -4.6}, {"order": "spins opposed in none of the Cm–Cm pairs at 4.58 Å and all at 8.85 Å", "energy_meV_per_magnetic_atom": -0.1}, {"order": "parallel spins", "energy_meV_per_magnetic_atom": 0}]}, "structure": {"cell": {"a": 4.574, "c": 17.717}, "sites": [["Cs", "2c", "1/3", "2/3", 0.25], ["Cm", "2a", 0, 0, 0], ["Te", "4f", "1/3", "2/3", 0.5973]], "relaxed_in": "r²SCAN+rVV10", "starting_structure": "a guess, made by putting other elements into another crystal's structure, with its cell estimated from like compounds, by learned potentials and a fit to DFT's volumes"}, "ground_state": {"method": "r²SCAN+rVV10", "program": "dft", "energy_above_hull_meV_per_atom": 0}, "notes_on_the_results": {"notes": ["By their coarse meshes of k-points, the list's energies can be several meV off.", "Spins are opposed in 2/3 of the Cm–Cm pairs at 4.57 Å. The spins form alternating (102) layers, 3.6 Å apart.", "This is the lowest state found from six collinear starts. The list's distances and energies, per Cm, are from rougher runs with fewer k-points, on the structure relaxed from parallel spins. With the two compared states relaxed and with the full k-points, this state lies 4.0 meV per Cm below parallel spins. The list leaves out further states, from −0.1 up."]}}